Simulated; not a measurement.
{"formula": "Gd4CCl6", "space_group": "Pbam", "property": "magnetic ordering temperature, exchange couplings and magnons", "method": {"name": "r²SCAN linear response, with a classical Monte Carlo", "program": "The DFT code and UppASD 6.0.2"}, "notes": ["These values belong to the calculated collinear order, which may well not be the real one, and another order would have others.", "The spins are turned slightly, with all the electrons free to relax, and the energy is mapped on E = −Σ J e·e over pairs of unit vectors, so a positive J favours parallel spins.", "The model leaves out anisotropy, which can hold a collinear order against a small gain.", "The Curie–Weiss temperature is much rougher than an ordering temperature, and can have the wrong sign where couplings compete.", "A coupling's neighbours are the number of such pairs that an atom of its first site has, on average.", "An element's sites are numbered as they come in the structure.", "The remaining notes are on the crystal's structure and ground state.", "Without a U, r²SCAN+rVV10 can turn an insulating oxide or halide with moments into a metal."], "caution": "Some of these results are doubtful; see the notes after them.", "values": {"neel_temperature_K": null, "mean_field_temperature_K": null, "curie_weiss_temperature_K": 261, "model_keeps_the_order": false, "magnon_bandwidth_meV": null, "mean_spins_with_what_they_induce_μB": {"Gd1": 7.53, "Gd2": 7.43}, "chief_couplings": [{"pair": "Gd2–Gd2", "distance_Å": 3.39, "neighbours": 1, "spins": "parallel", "J_meV": 13.7}, {"pair": "Gd2–Gd2", "distance_Å": 3.8, "neighbours": 2, "spins": "parallel", "J_meV": 1.4}, {"pair": "Gd2–Gd2", "distance_Å": 5.09, "neighbours": 2, "spins": "parallel", "J_meV": 4.1}, {"pair": "Gd1–Gd2", "distance_Å": 3.55, "neighbours": 4, "spins": "parallel", "J_meV": 13.2}, {"pair": "Gd1–Gd2", "distance_Å": 6.44, "neighbours": 4, "spins": "parallel", "J_meV": -1.2}, {"pair": "Gd1–Gd2", "distance_Å": 9.95, "neighbours": 4, "spins": "parallel", "J_meV": -0.7}, {"pair": "Gd1–Gd2", "distance_Å": 9.95, "neighbours": 2, "spins": "opposed", "J_meV": 0.0}, {"pair": "Gd1–Gd1", "distance_Å": 3.8, "neighbours": 2, "spins": "parallel", "J_meV": 7.8}, {"pair": "Gd1–Gd1", "distance_Å": 4.95, "neighbours": 1, "spins": "parallel", "J_meV": 14.3}, {"pair": "Gd1–Gd1", "distance_Å": 9.07, "neighbours": 2, "spins": "parallel", "J_meV": -2.6}]}, "structure": {"cell": {"a": 12.32, "b": 13.017, "c": 3.798}, "sites": [["Gd", "4g", 0.1197, 0.1526, 0], ["Gd", "4h", 0.1105, 0.9223, 0.5], ["C", "2a", 0, 0, 0], ["Cl", "4g", 0.2481, 0.8309, 0], ["Cl", "4h", 0.0047, 0.2606, 0.5], ["Cl", "4h", 0.2379, 0.58, 0.5]], "relaxed_in": "r²SCAN+rVV10", "starting_structure": "a guess, made by putting other elements into another crystal's structure, and relaxing or resizing it with learned potentials"}, "ground_state": {"method": "r²SCAN+rVV10", "program": "dft", "energy_above_hull_meV_per_atom": 9, "magnetic_order": "antiferromagnetic", "kind_of_order_is_decided_in_this_method": false}, "notes_on_the_results": {"notes": ["In this calculation it is an insulator, with a gap of 0.17 eV. That is judged on a k-mesh, between whose points so narrow a gap may close. The moment on C (0.12 μB) counts as induced, and not as a spin. Induced moments are by Hirshfeld's partitioning.", "All of one atom's couplings add up to: Gd1 +73.3, Gd2 +65.0 meV. In such a sum each counts as positive where it favours this order. The model fades them out between 7 and 14 Å, and each sum is of the faded ones, though the chief couplings are given whole. In the model, parallel spins lie 0.89 meV per spin above this order, with the structure held.", "Cooled in UppASD, the model ends in a spiral or canted state, 1.5 meV per spin below this order. That gain is 4.0% of the cooled state's energy. In that state the Gd1–Gd2 pairs at 3.55 Å that are parallel in this order have a mean cosine of +0.91, and the Gd1–Gd2 pairs at 6.44 Å that are parallel in this order have a mean cosine of +0.31.", "In a classical Monte Carlo (UppASD) the cooled state orders at 42 K, against 278 K in mean field. Since that state isn't the collinear order that was calculated, neither of its temperatures is given as a value. Couplings from small turns may not hold so far from the calculated order, so they suggest only that turning some spins would lower it. Many other orders have almost the same energy, and the order in which the simulated sample began may only be frozen in, so the Monte Carlo's figure is an upper bound.", "The response is on a k-mesh of 48 points, with a smearing of 0.05 eV. The DFT code warned that this smearing is too wide for a gap on that mesh, so the couplings may be far from those at 0 K.", "The remaining notes are on the crystal's structure and ground state.", "The magnetic order is undecided, since the lowest states are too close to rank with confidence.", "r²SCAN+rVV10 can choose the wrong magnetic order in a metal."]}, "run_times": {"this_property": ["r²SCAN single point (22 atoms, 24 k-points, spin-polarised, light settings): 23 s on 16 vCPUs (Intel Xeon).", "r²SCAN single point with exchange couplings (22 atoms, 48 k-points, spin-polarised): 14 min on 16 vCPUs (Intel Xeon).", "UppASD, classical Heisenberg Monte Carlo temperature scan with the model's ground state (8 spins and 658 couplings per cell, supercells of some thousands of spins): 3.5 min on 2 vCPUs (AMD EPYC).", "Together these used 3.9 vCPU-hours."]}}